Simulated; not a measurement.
{"formula": "AgAsOF4", "space_group": "P2_1/c", "property": "band gap", "method": {"name": "HSE06, without phonons or spin–orbit coupling, but for the values that name the coupling", "program": "dft", "known_error": "In our tests on 80 compounds of Cu or Ag, HSE06 missed the measured gap by 0.35 eV on average, and was usually too narrow."}, "values": {"band_gap_eV": 3.66, "gap_type": "direct", "valence_top_at": "Γ", "conduction_bottom_at": "Γ", "least_direct_gap_eV": 3.66, "band_gap_with_spin_orbit_eV": 3.6}, "structure": {"cell": {"a": 4.94, "b": 6.073, "c": 12.44, "beta": 102.05}, "sites": [["Ag", "4e", 0.121, 0.1441, 0.1387], ["As", "4e", 0.4553, 0.1316, 0.4097], ["O", "4e", 0.3458, 0.1105, 0.5393], ["F", "4e", 0.1716, 0.5262, 0.837], ["F", "4e", 0.2499, 0.1363, 0.8694], ["F", "4e", 0.2693, 0.6861, 0.5356], ["F", "4e", 0.423, 0.6345, 0.2121]], "relaxed_in": "r²SCAN", "starting_structure": "a guess, made by putting other elements into another crystal's structure, and relaxing or resizing it with learned potentials"}, "ground_state": {"method": "r²SCAN", "program": "dft", "energy_above_hull_meV_per_atom": 0, "band_gap_eV": 2.19, "magnetic_order": "none"}, "notes_on_the_results": {"notes": ["The gap with spin–orbit coupling is HSE06's, less the 0.06 eV that the coupling takes from the gap in r²SCAN on this structure."]}, "run_times": {"this_property": ["HSE06 single point with band energies (28 atoms, 30 k-points, bands at 6 k-points): 56 s on 16 vCPUs (AMD EPYC).", "r²SCAN+SOC single point with band energies (28 atoms, 30 k-points, with a search for the band edges over many further k-points): 27 s on 16 vCPUs (AMD EPYC).", "Together these used 22 vCPU-minutes.", "Of these, the runs added for a study of the band edges with spin–orbit coupling (methods run: r²SCAN+SOC) used 7.2 vCPU-minutes.", "A calculation may also rest on runs that weren't added for it."]}}